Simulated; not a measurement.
{"material": "amorphous Si₆₆Y₂₃La₁₁ oxide", "family": "silicate, aluminate and oxynitride glasses", "design": {"Al": 0, "Mg": 0, "Sr": 0, "La": 11, "Y": 23, "Sc": 0, "Ta": 0, "Ti": 0, "nitrogen": 0}, "nominal_atomic_percent": {"Si": 23.32, "Y": 8.13, "La": 3.89, "O": 64.66}, "method": "One small cell of this glass, which a learned potential quenched from the melt. r²SCAN in the DFT code relaxed the atoms without spin, in a cell whose volume the potential had set, and HSE06 was run on the result. A gap lies between a cell's highest filled and lowest empty levels at Γ, so tail and defect states count. The formation energy is from the elements' crystals and O₂ and N₂ molecules, with no correction. The quench is many orders of magnitude faster than any real melt's, and the glass has no hydrogen or pores, so a deposited film may be denser or lighter. This composition may crystallise or unmix when it is really melted.", "check_against_measurements": "None of these values has been checked against measurements.", "atoms_in_the_cell": {"La": 3, "O": 53, "Si": 19, "Y": 7}, "shows_crystalline_order": false, "formation_energy_ev_per_atom": -3.203, "r2scan_gap_ev": 4.543, "hse06_gap_ev": 5.742, "relaxation": {"converged": true, "steps": 7, "energy_change_ev": -0.107, "largest_force_left_ev_per_angstrom": 0.067}, "structure_from_the_learned_potential": {"cubic_cell_side_angstrom": 10.56, "positions_angstrom": {"La": [[6.813, 6.935, 10.329], [8.09, 2.138, 2.925], [4.971, 4.548, 2.314]], "O": [[4.358, 10.521, 8.173], [7.851, 7.743, 7.735], [4.76, 2.429, 7.299], [7.761, 7.853, 4.039], [4.915, 8.019, 5.439], [7.899, 5.174, 4.207], [10.357, 7.005, 8.241], [9.289, 6.614, 5.776], [1.184, 3.121, 0.275], [3.82, 3.278, 0.387], [9.322, 2.297, 5.014], [0.404, 0.276, 7.449], [0.858, 5.822, 1.047], [1.015, 9.995, 2.961], [1.29, 7.774, 4.582], [3.504, 6.393, 6.867], [6.675, 3.286, 0.968], [5.757, 9.417, 3.395], [6.063, 4.831, 8.762], [2.363, 1.501, 1.883], [6.387, 9.241, 9.127], [2.057, 1.93, 8.701], [5.227, 6.528, 1.298], [3.742, 5.842, 4.237], [1.273, 1.822, 4.223], [7.905, 10.495, 7.231], [7.557, 8.518, 1.46], [8.966, 6.05, 0.348], [2.026, 5.054, 8.548], [5.789, 5.543, 5.774], [0.753, 2.676, 6.549], [8.118, 1.245, 0.542], [5.142, 0.15, 5.644], [10.502, 8.245, 0.721], [0.521, 0.419, 10.274], [7.565, 2.755, 8.928], [2.814, 0.937, 6.36], [8.17, 10.376, 3.09], [0.403, 4.387, 4.482], [10.139, 2.725, 9.003], [2.274, 7.809, 8.978], [3.262, 9.645, 4.145], [8.937, 9.426, 9.417], [2.464, 7.832, 2.362], [8.621, 5.206, 8.085], [2.625, 4.092, 2.438], [4.084, 6.153, 9.459], [10.227, 1.469, 2.199], [7.393, 3.664, 6.515], [4.342, 9.473, 0.073], [9.777, 6.611, 2.94], [5.731, 1.193, 10.0], [6.178, 3.364, 4.106]], "Si": [[7.799, 9.325, 8.291], [6.998, 2.149, 10.413], [10.109, 6.774, 1.278], [2.499, 3.006, 1.273], [7.317, 4.158, 8.09], [0.758, 1.917, 9.768], [4.765, 9.45, 4.676], [6.776, 4.411, 5.165], [8.733, 6.59, 4.239], [2.901, 6.437, 8.37], [9.059, 6.686, 7.372], [4.442, 6.468, 5.535], [4.375, 0.937, 6.861], [5.163, 10.285, 9.545], [1.095, 1.057, 2.819], [7.273, 9.015, 2.984], [1.984, 8.803, 3.587], [0.297, 2.888, 4.963], [1.555, 1.395, 7.205]], "Y": [[0.077, 4.948, 9.586], [0.497, 9.073, 8.958], [1.596, 5.844, 3.444], [9.379, 10.12, 1.09], [9.056, 1.713, 7.204], [3.43, 7.628, 0.501], [4.04, 3.786, 8.85]]}}, "structure_relaxed_by_dft": {"cubic_cell_side_angstrom": 10.56, "positions_angstrom": {"La": [[6.762, 6.935, 10.343], [8.075, 2.112, 2.921], [4.96, 4.511, 2.332]], "O": [[4.357, 10.487, 8.162], [7.858, 7.754, 7.693], [4.727, 2.409, 7.287], [7.748, 7.858, 4.03], [4.913, 8.025, 5.448], [7.91, 5.182, 4.181], [10.365, 6.996, 8.224], [9.287, 6.624, 5.761], [1.179, 3.123, 0.269], [3.817, 3.237, 0.384], [9.317, 2.29, 5.02], [0.371, 0.285, 7.466], [0.843, 5.825, 1.015], [1.01, 9.989, 2.978], [1.327, 7.796, 4.646], [3.556, 6.363, 6.904], [6.652, 3.285, 0.946], [5.759, 9.422, 3.389], [6.054, 4.844, 8.723], [2.348, 1.512, 1.895], [6.404, 9.237, 9.137], [2.055, 1.928, 8.692], [5.231, 6.514, 1.334], [3.755, 5.838, 4.258], [1.269, 1.822, 4.226], [7.859, 10.505, 7.222], [7.553, 8.527, 1.455], [8.948, 6.057, 0.345], [2.056, 5.076, 8.577], [5.831, 5.565, 5.764], [0.745, 2.664, 6.553], [8.114, 1.25, 0.522], [5.143, 0.149, 5.647], [10.497, 8.242, 0.706], [0.534, 0.423, 10.279], [7.57, 2.773, 8.91], [2.783, 0.881, 6.374], [8.179, 10.367, 3.074], [0.396, 4.373, 4.489], [10.135, 2.723, 9.003], [2.3, 7.82, 8.986], [3.271, 9.647, 4.142], [8.952, 9.417, 9.38], [2.416, 7.814, 2.387], [8.608, 5.221, 8.083], [2.614, 4.128, 2.415], [4.114, 6.177, 9.508], [10.221, 1.468, 2.2], [7.4, 3.668, 6.503], [4.376, 9.487, 0.09], [9.789, 6.633, 2.935], [5.742, 1.201, 9.96], [6.212, 3.358, 4.106]], "Si": [[7.794, 9.32, 8.271], [6.996, 2.154, 10.397], [10.103, 6.772, 1.259], [2.489, 3.008, 1.273], [7.307, 4.167, 8.068], [0.759, 1.922, 9.764], [4.771, 9.447, 4.677], [6.797, 4.423, 5.149], [8.732, 6.603, 4.22], [2.949, 6.451, 8.41], [9.059, 6.693, 7.358], [4.463, 6.471, 5.552], [4.347, 0.913, 6.859], [5.175, 10.283, 9.534], [1.085, 1.046, 2.828], [7.274, 9.021, 2.975], [1.985, 8.803, 3.61], [0.292, 2.879, 4.971], [1.537, 1.385, 7.21]], "Y": [[0.087, 4.955, 9.585], [0.508, 9.062, 8.971], [1.608, 5.875, 3.512], [9.37, 10.115, 1.073], [9.053, 1.687, 7.191], [3.427, 7.661, 0.545], [4.028, 3.778, 8.85]]}}, "run_times": ["a learned potential's quench at 7 K/ps in LAMMPS, 4 melts to a run, 4 runs (399 atoms): 2,894 to 4,632 s each on 4 vCPUs (AMD EPYC).", "a learned potential's quench of 6 small cells in LAMMPS (82 atoms): 246 s on 4 vCPUs (AMD EPYC).", "r²SCAN relaxation, 6 runs (82 atoms): 25 to 73 s each on 16 vCPUs (AMD EPYC, Intel Xeon).", "r²SCAN single point, 6 runs (82 atoms): 8 to 16 s each on 16 vCPUs (Intel Xeon).", "HSE06 single point, 6 runs (82 atoms): 26 to 38 s each on 16 vCPUs (Intel Xeon)."]}